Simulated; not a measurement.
{"film": "Pd2Si", "about": "The clean faces of a conductor for atomic layer deposition.", "method": "Plane-wave PAW DFT, with no Hubbard U or spin–orbit coupling. rev-vdW-DF2 made the structures, and the other functionals are single points on those. Each energy had a search for lower electronic states, and is extrapolated to no smearing. optB88-vdW is close kin to rev-vdW-DF2, so their agreement shows little, and RPBE has no dispersion, which leaves layered and molecular crystals strained or unbound. Each slab is at least 12 Å thick, with the same ending on both sides and its middle held, and was shaken and relaxed in the face's smallest cell, so no larger reconstruction was searched. optB88-vdW and RPBE have spin on a slab only where rev-vdW-DF2 found a moment. Only up to nine faces with the smallest cells were tried, and none whose two sides can't be alike. Surface energies are at the middle of the range of chemical potentials, whose limits are where the film lies beside its neighbours among the solids that were calculated, by each functional's static energies. The indices are those of a cell with sides of 6.511, 6.511 and 3.494 Å.", "lab_check": "These surface energies and work functions haven't been checked against measurements.", "crystal_in_rev-vdW-DF2": {"space_group": "P-62m (189)", "cell_of_the_indices": {"a_Å": 6.511, "b_Å": 6.511, "c_Å": 3.494, "alpha": 90.0, "beta": 90.0, "gamma": 120.0}}, "Si-poor_and_rich_neighbours": {"rev-vdW-DF2": ["Pd3Si", "PdSi"], "r²SCAN+rVV10": ["Pd3Si", "Si"], "optB88-vdW": ["Pd3Si", "Si"], "RPBE": ["Pd3Si", "PdSi"]}, "faces": [{"face": "(0001), ending 1", "outer_planes_as_cut_with_their_depths_in_Å": "Pd3Si2 0.0; Pd3Si 1.7; Pd3Si2 3.5; Pd3Si 5.2", "cell_in_Å²": 36.7, "surface_energy_in_J/m²": {"rev-vdW-DF2": 1.59, "r²SCAN+rVV10": 1.77, "optB88-vdW": 1.48, "RPBE": 1.12}, "rev-vdW-DF2_at_the_Si-poor_and_rich_limits": [1.66, 1.52], "work_function_in_eV": {"rev-vdW-DF2": 4.7, "r²SCAN+rVV10": 4.52, "optB88-vdW": 4.71, "RPBE": 4.27}, "largest_move_in_rev-vdW-DF2_in_Å": 0.3}, {"face": "(10-11), ending 1", "outer_planes_as_cut_with_their_depths_in_Å": "Pd 0.0; Si 0.2; PdSi 0.7; Si 1.2", "cell_in_Å²": 43.2, "surface_energy_in_J/m²": {"rev-vdW-DF2": 1.59, "r²SCAN+rVV10": 1.77, "optB88-vdW": 1.47, "RPBE": 1.14}, "rev-vdW-DF2_at_the_Si-poor_and_rich_limits": [1.77, 1.41], "work_function_in_eV": {"rev-vdW-DF2": 4.83, "r²SCAN+rVV10": 4.71, "optB88-vdW": 4.85, "RPBE": 4.46}, "largest_move_in_rev-vdW-DF2_in_Å": 0.54}, {"face": "(20-21), ending 4", "outer_planes_as_cut_with_their_depths_in_Å": "Pd 0.0; Si 0.1; Pd 0.4; Pd2Si 0.5", "cell_in_Å²": 58.5, "surface_energy_in_J/m²": {"rev-vdW-DF2": 1.62, "r²SCAN+rVV10": 1.8, "optB88-vdW": 1.49, "RPBE": 1.14}, "rev-vdW-DF2_at_the_Si-poor_and_rich_limits": [1.66, 1.57], "work_function_in_eV": {"rev-vdW-DF2": 5.06, "r²SCAN+rVV10": 4.93, "optB88-vdW": 5.07, "RPBE": 4.68}, "largest_move_in_rev-vdW-DF2_in_Å": 0.39}, {"face": "(10-10), ending 6", "outer_planes_as_cut_with_their_depths_in_Å": "Pd2Si 0.0; Pd 1.5; Si 1.9; Pd 2.2", "cell_in_Å²": 22.8, "surface_energy_in_J/m²": {"rev-vdW-DF2": 1.64, "r²SCAN+rVV10": 1.83, "optB88-vdW": 1.52, "RPBE": 1.16}, "work_function_in_eV": {"rev-vdW-DF2": 4.87, "r²SCAN+rVV10": 4.7, "optB88-vdW": 4.89, "RPBE": 4.46}, "largest_move_in_rev-vdW-DF2_in_Å": 0.33}, {"face": "(10-11), ending 2", "outer_planes_as_cut_with_their_depths_in_Å": "Si 0.0; PdSi 0.5; Si 1.0; Pd 1.2", "cell_in_Å²": 43.2, "surface_energy_in_J/m²": {"rev-vdW-DF2": 1.66, "r²SCAN+rVV10": 1.86, "optB88-vdW": 1.52, "RPBE": 1.25}, "rev-vdW-DF2_at_the_Si-poor_and_rich_limits": [1.95, 1.36], "work_function_in_eV": {"rev-vdW-DF2": 4.92, "r²SCAN+rVV10": 4.87, "optB88-vdW": 4.94, "RPBE": 4.62}, "largest_move_in_rev-vdW-DF2_in_Å": 0.69}, {"face": "(10-10), ending 3", "outer_planes_as_cut_with_their_depths_in_Å": "Pd 0.0; Si 0.3; Pd 0.7; Pd2Si 2.2", "cell_in_Å²": 22.8, "surface_energy_in_J/m²": {"rev-vdW-DF2": 1.67, "r²SCAN+rVV10": 1.86, "optB88-vdW": 1.55, "RPBE": 1.18}, "work_function_in_eV": {"rev-vdW-DF2": 4.95, "r²SCAN+rVV10": 4.78, "optB88-vdW": 4.96, "RPBE": 4.53}, "largest_move_in_rev-vdW-DF2_in_Å": 0.46}, {"face": "(20-21), ending 3", "outer_planes_as_cut_with_their_depths_in_Å": "Pd 0.0; Pd 0.6; Si 0.7; Pd 1.0", "cell_in_Å²": 58.5, "surface_energy_in_J/m²": {"rev-vdW-DF2": 1.68, "r²SCAN+rVV10": 1.88, "optB88-vdW": 1.56, "RPBE": 1.18}, "rev-vdW-DF2_at_the_Si-poor_and_rich_limits": [1.64, 1.73], "work_function_in_eV": {"rev-vdW-DF2": 4.97, "r²SCAN+rVV10": 4.79, "optB88-vdW": 4.98, "RPBE": 4.55}, "largest_move_in_rev-vdW-DF2_in_Å": 0.28}, {"face": "(10-11), ending 8", "outer_planes_as_cut_with_their_depths_in_Å": "Pd 0.0; Pd 0.5; Si 0.7; PdSi 1.2", "cell_in_Å²": 43.2, "surface_energy_in_J/m²": {"rev-vdW-DF2": 1.69, "r²SCAN+rVV10": 1.88, "optB88-vdW": 1.56, "RPBE": 1.19}, "rev-vdW-DF2_at_the_Si-poor_and_rich_limits": [1.75, 1.63], "work_function_in_eV": {"rev-vdW-DF2": 4.84, "r²SCAN+rVV10": 4.67, "optB88-vdW": 4.86, "RPBE": 4.44}, "largest_move_in_rev-vdW-DF2_in_Å": 0.31}, {"face": "(10-11), ending 3", "outer_planes_as_cut_with_their_depths_in_Å": "PdSi 0.0; Si 0.5; Pd 0.7; Pd 1.2", "cell_in_Å²": 43.2, "surface_energy_in_J/m²": {"rev-vdW-DF2": 1.75, "r²SCAN+rVV10": 1.94, "optB88-vdW": 1.62, "RPBE": 1.27}, "rev-vdW-DF2_at_the_Si-poor_and_rich_limits": [1.81, 1.69], "work_function_in_eV": {"rev-vdW-DF2": 4.92, "r²SCAN+rVV10": 4.81, "optB88-vdW": 4.94, "RPBE": 4.57}, "largest_move_in_rev-vdW-DF2_in_Å": 0.26}, {"face": "(10-11), ending 7", "outer_planes_as_cut_with_their_depths_in_Å": "Pd 0.0; Pd 0.3; Pd 0.8; Si 1.0", "cell_in_Å²": 43.2, "surface_energy_in_J/m²": {"rev-vdW-DF2": 1.75, "r²SCAN+rVV10": 1.95, "optB88-vdW": 1.64, "RPBE": 1.23}, "rev-vdW-DF2_at_the_Si-poor_and_rich_limits": [1.69, 1.81], "work_function_in_eV": {"rev-vdW-DF2": 4.81, "r²SCAN+rVV10": 4.58, "optB88-vdW": 4.83, "RPBE": 4.36}, "largest_move_in_rev-vdW-DF2_in_Å": 0.22}, {"face": "(20-21), ending 2", "outer_planes_as_cut_with_their_depths_in_Å": "Si 0.0; Pd 0.1; Pd 0.7; Pd 1.4", "cell_in_Å²": 58.5, "surface_energy_in_J/m²": {"rev-vdW-DF2": 1.77, "r²SCAN+rVV10": 1.96, "optB88-vdW": 1.65, "RPBE": 1.26}, "rev-vdW-DF2_at_the_Si-poor_and_rich_limits": [1.82, 1.73], "work_function_in_eV": {"rev-vdW-DF2": 4.89, "r²SCAN+rVV10": 4.71, "optB88-vdW": 4.9, "RPBE": 4.47}, "largest_move_in_rev-vdW-DF2_in_Å": 1.8, "doubt": "Its atoms moved far, so it's no longer the ending that was cut."}, {"face": "(10-11), ending 4", "outer_planes_as_cut_with_their_depths_in_Å": "Si 0.0; Pd 0.2; Pd 0.7; Pd 1.0", "cell_in_Å²": 43.2, "surface_energy_in_J/m²": {"rev-vdW-DF2": 1.8, "r²SCAN+rVV10": 2.0, "optB88-vdW": 1.68, "RPBE": 1.29}, "rev-vdW-DF2_at_the_Si-poor_and_rich_limits": [1.74, 1.86], "work_function_in_eV": {"rev-vdW-DF2": 4.91, "r²SCAN+rVV10": 4.72, "optB88-vdW": 4.92, "RPBE": 4.49}, "largest_move_in_rev-vdW-DF2_in_Å": 0.58}, {"face": "(0001), ending 2", "outer_planes_as_cut_with_their_depths_in_Å": "Pd3Si 0.0; Pd3Si2 1.7; Pd3Si 3.5; Pd3Si2 5.2", "cell_in_Å²": 36.7, "surface_energy_in_J/m²": {"rev-vdW-DF2": 1.82, "r²SCAN+rVV10": 2.01, "optB88-vdW": 1.7, "RPBE": 1.29}, "rev-vdW-DF2_at_the_Si-poor_and_rich_limits": [1.75, 1.89], "work_function_in_eV": {"rev-vdW-DF2": 4.86, "r²SCAN+rVV10": 4.68, "optB88-vdW": 4.88, "RPBE": 4.43}, "largest_move_in_rev-vdW-DF2_in_Å": 0.18}, {"face": "(20-21), ending 1", "outer_planes_as_cut_with_their_depths_in_Å": "Pd 0.0; Pd2Si 0.1; Si 0.4; Pd 0.5", "cell_in_Å²": 58.5, "surface_energy_in_J/m²": {"rev-vdW-DF2": 1.86, "r²SCAN+rVV10": 2.06, "optB88-vdW": 1.73, "RPBE": 1.34}, "rev-vdW-DF2_at_the_Si-poor_and_rich_limits": [1.82, 1.9], "work_function_in_eV": {"rev-vdW-DF2": 4.93, "r²SCAN+rVV10": 4.77, "optB88-vdW": 4.95, "RPBE": 4.52}, "largest_move_in_rev-vdW-DF2_in_Å": 0.37}, {"face": "(10-10), ending 5", "outer_planes_as_cut_with_their_depths_in_Å": "Pd 0.0; Pd2Si 1.5; Pd 3.0; Si 3.4", "cell_in_Å²": 22.8, "surface_energy_in_J/m²": {"rev-vdW-DF2": 1.89, "r²SCAN+rVV10": 2.09, "optB88-vdW": 1.78, "RPBE": 1.33}, "rev-vdW-DF2_at_the_Si-poor_and_rich_limits": [1.67, 2.11], "work_function_in_eV": {"rev-vdW-DF2": 4.61, "r²SCAN+rVV10": 4.33, "optB88-vdW": 4.63, "RPBE": 4.13}, "largest_move_in_rev-vdW-DF2_in_Å": 0.37}, {"face": "(10-11), ending 6", "outer_planes_as_cut_with_their_depths_in_Å": "Pd 0.0; Pd 0.3; Pd 0.6; Pd 1.1", "cell_in_Å²": 43.2, "surface_energy_in_J/m²": {"rev-vdW-DF2": 1.91, "r²SCAN+rVV10": 2.13, "optB88-vdW": 1.79, "RPBE": 1.35}, "rev-vdW-DF2_at_the_Si-poor_and_rich_limits": [1.74, 2.09], "work_function_in_eV": {"rev-vdW-DF2": 4.87, "r²SCAN+rVV10": 4.61, "optB88-vdW": 4.89, "RPBE": 4.39}, "largest_move_in_rev-vdW-DF2_in_Å": 0.26}, {"face": "(10-10), ending 2", "outer_planes_as_cut_with_their_depths_in_Å": "Pd 0.0; Pd 1.2; Si 1.5; Pd 1.9", "cell_in_Å²": 22.8, "surface_energy_in_J/m²": {"rev-vdW-DF2": 1.92, "r²SCAN+rVV10": 2.14, "optB88-vdW": 1.81, "RPBE": 1.35}, "rev-vdW-DF2_at_the_Si-poor_and_rich_limits": [1.7, 2.15], "work_function_in_eV": {"rev-vdW-DF2": 4.81, "r²SCAN+rVV10": 4.55, "optB88-vdW": 4.84, "RPBE": 4.34}, "largest_move_in_rev-vdW-DF2_in_Å": 0.46}, {"face": "(10-10), ending 4", "outer_planes_as_cut_with_their_depths_in_Å": "Si 0.0; Pd 0.4; Pd2Si 1.9; Pd 3.4", "cell_in_Å²": 22.8, "surface_energy_in_J/m²": {"rev-vdW-DF2": 1.94, "r²SCAN+rVV10": 2.16, "optB88-vdW": 1.79, "RPBE": 1.51}, "rev-vdW-DF2_at_the_Si-poor_and_rich_limits": [2.16, 1.72], "work_function_in_eV": {"rev-vdW-DF2": 4.79, "r²SCAN+rVV10": 4.68, "optB88-vdW": 4.82, "RPBE": 4.45}, "largest_move_in_rev-vdW-DF2_in_Å": 0.27}, {"face": "(10-10), ending 7", "outer_planes_as_cut_with_their_depths_in_Å": "Pd 0.0; Si 0.4; Pd 0.7; Pd 1.9", "cell_in_Å²": 22.8, "surface_energy_in_J/m²": {"rev-vdW-DF2": 2.0, "r²SCAN+rVV10": 2.26, "optB88-vdW": 1.85, "RPBE": 1.48}, "work_function_in_eV": {"rev-vdW-DF2": 4.86, "r²SCAN+rVV10": 4.68, "optB88-vdW": 4.88, "RPBE": 4.45}, "largest_move_in_rev-vdW-DF2_in_Å": 0.42}, {"face": "(10-10), ending 1", "outer_planes_as_cut_with_their_depths_in_Å": "Si 0.0; Pd 0.3; Pd 1.5; Si 1.9", "cell_in_Å²": 22.8, "surface_energy_in_J/m²": {"rev-vdW-DF2": 2.12, "r²SCAN+rVV10": 2.37, "optB88-vdW": 1.96, "RPBE": 1.67}, "rev-vdW-DF2_at_the_Si-poor_and_rich_limits": [2.34, 1.89], "work_function_in_eV": {"rev-vdW-DF2": 4.91, "r²SCAN+rVV10": 4.83, "optB88-vdW": 4.94, "RPBE": 4.6}, "largest_move_in_rev-vdW-DF2_in_Å": 0.36}, {"face": "(10-11), ending 5", "outer_planes_as_cut_with_their_depths_in_Å": "Pd 0.0; Pd 0.5; Pd 0.8; Pd 1.1", "cell_in_Å²": 43.2, "surface_energy_in_J/m²": {"rev-vdW-DF2": 2.15, "r²SCAN+rVV10": 2.39, "optB88-vdW": 2.02, "RPBE": 1.57}, "rev-vdW-DF2_at_the_Si-poor_and_rich_limits": [1.86, 2.45], "work_function_in_eV": {"rev-vdW-DF2": 4.77, "r²SCAN+rVV10": 4.49, "optB88-vdW": 4.79, "RPBE": 4.28}, "largest_move_in_rev-vdW-DF2_in_Å": 0.24}], "lowest": {"rev-vdW-DF2": "(0001), ending 1", "r²SCAN+rVV10": "(0001), ending 1", "optB88-vdW": "(10-11), ending 1", "RPBE": "(0001), ending 1"}, "lowest_slab_in_rev-vdW-DF2": {"cell": {"a_Å": 6.511, "b_Å": 6.511, "c_Å": 27.0, "alpha": 90.0, "beta": 90.0, "gamma": 120.0}, "fractional_positions": "Si 0.6667 0.3333 0.2332; Si 0.3334 0.6666 0.2328; Pd 0.9997 0.2750 0.2224; Pd 0.7250 0.7246 0.2224; Pd 0.2754 0.0003 0.2224; Si 0.0000 0.0000 0.2830; Pd 0.0008 0.6101 0.2865; Pd 0.3899 0.3905 0.2865; Pd 0.6095 0.9993 0.2865; Si 0.6667 0.3333 0.3545; Si 0.3334 0.6667 0.3545; Pd 0.9998 0.2641 0.3505; Pd 0.7359 0.7356 0.3505; Pd 0.2644 0.0002 0.3505; Si 0.0000 0.0000 0.4159; Pd 0.0002 0.6073 0.4160; Pd 0.3927 0.3929 0.4160; Pd 0.6071 0.9998 0.4160; Si 0.6667 0.3333 0.4810; Si 0.3333 0.6667 0.4810; Pd 0.0000 0.2654 0.4810; Pd 0.7346 0.7346 0.4810; Pd 0.2654 0.0000 0.4810; Si 0.0000 0.0000 0.5462; Pd 0.9998 0.6072 0.5461; Pd 0.3928 0.3927 0.5461; Pd 0.6072 0.0001 0.5461; Si 0.6666 0.3333 0.6076; Si 0.3332 0.6667 0.6076; Pd 0.0001 0.2643 0.6115; Pd 0.7355 0.7358 0.6116; Pd 0.2641 0.9998 0.6116; Si 0.9999 0.0000 0.6791; Pd 0.9993 0.6095 0.6756; Pd 0.3902 0.3900 0.6756; Pd 0.6099 0.0005 0.6756; Si 0.6665 0.3334 0.7292; Si 0.3332 0.6667 0.7289; Pd 0.0000 0.2753 0.7396; Pd 0.7246 0.7249 0.7396; Pd 0.2750 0.9998 0.7396"}, "run_times": ["rev-vdW-DF2 relaxation of a slab, 21 runs (20 to 62 atoms): 41 to 2,268 s each on 16 vCPUs (AMD EPYC, Intel Xeon).", "rev-vdW-DF2 single point, with a search for lower electronic states, 21 runs (20 to 62 atoms): 60 to 819 s each on 16 vCPUs (AMD EPYC, Intel Xeon).", "r²SCAN+rVV10 single point, with a search for lower electronic states, 21 runs (20 to 62 atoms): 130 to 1,002 s each on 16 vCPUs (AMD EPYC, Intel Xeon).", "optB88-vdW single point, with a search for lower electronic states, 21 runs (20 to 62 atoms): 20 to 268 s each on 16 vCPUs (AMD EPYC, Intel Xeon).", "RPBE single point, with a search for lower electronic states, 21 runs (20 to 62 atoms): 15 to 82 s each on 16 vCPUs (AMD EPYC, Intel Xeon)."]}